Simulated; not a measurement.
{"formula": "Na9CeSi4S12", "space_group": "C2", "property": "orbital make-up of the electronic states", "method": {"name": "r²SCAN, with Löwdin's projections of the states", "program": "our DFT code", "known_error": "In our tests on 61 crystals, our DFT code and VASP agreed within 0.05 eV on a centre and 1 point on a share nine times in ten, but another choice of orbitals often changes a share by 10 to 60% of itself, and typically moves a centre by 0.1 eV, or by 0.3 for an early metal's d and 0.7 for a metal's p."}, "notes": ["Our DFT code projects the states on free atoms' orbitals, made orthogonal by Löwdin's method, and our own script averages over energy, so counts and shares are approximate.", "A shell's centre is the mean energy of the middle 80% of its filled states, over all its element's atoms, and its marks are the means around their 10% and 90% points. Its count includes its share of the bonds, so a formally empty shell has one too.", "Energies are from the valence-band top, and states are counted down to −12 eV, or −17 for Ce 5d, Si 3p and S 3p. A shell may have gaps between its marks, so its centre is a mean and needn't be a level. Weight in a distant band can pull a mark far out, and the centre too.", "The shares of the highest filled and the lowest empty state are means over any states that are degenerate with them. Those within 0.3 eV can differ, since a flatter band nearby can outweigh that state.", "The rest of the states lies in shells that aren't named, such as most elements' outer s, or in no orbital, as between the atoms. Most metals' empty p shells aren't projected on, so their neighbours' counts and shares take in part of that weight.", "The d shell of Ce is wide enough to take in part of the neighbours' states, so its weight in the filled states can be too high.", "These states are calculated without spin–orbit coupling, which would split Ce 4f.", "The remaining notes are on the crystal's structure and ground state.", "r²SCAN leaves the 4f electron of trivalent Ce at the Fermi level, which can make an insulator a metal. A partly filled 4f shell has several states in r²SCAN, and a calculation can end in one that is up to 0.1 eV per atom above the lowest.", "r²SCAN can choose the wrong magnetic order, or give one to a crystal that really has none."], "caution": "The crystal's structure or ground state is in some doubt; see the notes after the results.", "values": {"filled_shells": {"Ce 5d": {"electrons_per_atom": 1.6, "centre_eV": null, "lower_mark_eV": null, "upper_mark_eV": -2.0}, "Ce 4f": {"electrons_per_atom": 1.2, "centre_eV": -0.22, "lower_mark_eV": -2.3, "upper_mark_eV": 0.0}, "Si 3p": {"electrons_per_atom": 2.3, "centre_eV": null, "lower_mark_eV": null, "upper_mark_eV": -2.4}, "S 3p": {"electrons_per_atom": 4.9, "centre_eV": -2.86, "lower_mark_eV": -5.2, "upper_mark_eV": -1.5}}, "shares_within_0.3_eV_of_the_valence_band_top_percent": {"Ce 4f": 100}, "shares_within_0.3_eV_of_the_conduction_band_bottom_percent": {"Ce 4f": 93, "S 3p": 3, "Ce 5d": 1, "Si 3p": 1, "the rest": 2}, "shares_of_the_highest_filled_state_percent": {"Ce 4f": 100}, "shares_of_the_lowest_empty_state_percent": {"Ce 4f": 93, "S 3p": 2, "Ce 5d": 1, "Si 3p": 1, "the rest": 2}}, "structure": {"cell": {"a": 14.721, "b": 11.597, "c": 6.732, "beta": 98.71}, "sites": [["Na", "2a", 0, 0, 0], ["Na", "2a", 0, 0.3159, 0], ["Na", "2b", 0, 0.8455, 0.5], ["Na", "4c", 0.2439, 0.1672, 0.2341], ["Na", "4c", 0.2461, 0.9865, 0.7511], ["Na", "4c", 0.2483, 0.8417, 0.251], ["Ce", "2b", 0, 0.5003, 0.5], ["Si", "4c", 0.0791, 0.6679, 0.0236], ["Si", "4c", 0.0797, 0.1615, 0.5316], ["S", "4c", 0.12, 0.3207, 0.3933], ["S", "4c", 0.1199, 0.5121, 0.8835], ["S", "4c", 0.1219, 0.66, 0.3438], ["S", "4c", 0.1263, 0.0152, 0.3864], ["S", "4c", 0.1257, 0.8169, 0.8912], ["S", "4c", 0.1261, 0.1648, 0.8443]], "relaxed_in": "r²SCAN", "starting_structure": "a guess, made by putting other elements into another crystal's structure, and relaxing or resizing it with learned potentials"}, "ground_state": {"method": "r²SCAN", "program": "our DFT code", "energy_above_hull_meV_per_atom": 0, "magnetic_order": "antiferromagnetic", "kind_of_order_is_decided_in_this_method": false}, "notes_on_the_results": {"notes": ["Part of Ce 5d lies far down, among the s bands, which pull its lower mark down to −12.6 eV, and can pull its centre too, which comes out at −4.36 eV, so neither is given as a value.", "Part of Si 3p lies far down, among the s bands, which pull its lower mark down to −13.0 eV, and can pull its centre too, which comes out at −6.39 eV, so neither is given as a value.", "The remaining notes are on the crystal's structure and ground state.", "The magnetic order is undecided, since the states that were compared may fill their orbitals differently.", "Beside the open 4f shell of trivalent Ce, the gap in r²SCAN usually opens at the 4f levels, and one of this size was typically a third of HSE06's in our tests."]}, "run_times": {"this_property": ["Our DFT code, r²SCAN single point with density of states (52 atoms, 3×3×3 k-mesh, 180-point k-mesh for the density of states, spin-polarised): 29 min on 32 vCPUs (Intel Xeon)."]}}